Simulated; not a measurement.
{"series": "Reactions with SiH2Cl2 in the gas: exchange of ligands, by its Si–H, at a precursor's F", "what_changes": "the precursor, which may be a fragment of one or the product of its earlier exchanges, and may never have been made", "about": "These values are gathered from the members' own records, and the series may have further members that aren't given here. A pair of members is compared in the methods that have both. The methods disagree on it if two put it in opposite orders, each by more than any stated margin, and it's otherwise too close to tell if one is within that margin. Signs are counted likewise. A percentage is null where the mean size is within the margin. Agreement between methods doesn't show that they're right.", "quantities": [{"quantity": "the reaction's enthalpy at 298 K, in kJ/mol", "methods_and_checks": ["Single points in def2-TZVPD in PySCF, on ωB97X-D3(BJ) structures (or in a few cases ωB97X-V's) that the learned potential OrbMol-v2 proposed, with harmonic thermal terms. Each is one reaction of free molecules in the gas, which was listed by rule, and the pair may react faster in another way. Against measurements on small molecules, ωB97M-V missed three of our five marks. Its reaction enthalpies are off by 7 kJ/mol on average (8%) in 27 cases with no transition metal, which passed, and by 20 (24%) in 14 with one, which missed. Its 16 rates of abstraction are off threefold on average, which passed. Its 12 other rates are off twentyfold, and their changes between like cases by 106%, which missed. The worst are its only two of transition metals: Ti(NMe2)4 with NH3 is ten million times too slow, for no known reason, and Fe(CO)4 with H2, which changes spin, 20,000 times too fast. Its 20 activation energies are off by 7 kJ/mol (42%), which missed. In that order CCSD(T), which lacks that Ti case, is off by 6%, 16%, elevenfold, eightfold and 21%. Four more cases have no calculated rate. Nearly all the rates are of silanes and germanes, and none is of Mo, W, Ru, Rh or Ir, nor of an exchange between centres, a silylation, an addition to an oxo or a transfer of O."], "members": [{"member": "AlF3 + SiH2Cl2 → AlHF2 + SiHCl2F", "ωB97M-V": 17.6, "PW6B95-D3(BJ)": 20.5, "PBE0-D3(BJ)": 21.8, "r²SCAN-D4": 21.5}, {"member": "GaF3 + SiH2Cl2 → GaHF2 + SiHCl2F", "ωB97M-V": -94.9, "PW6B95-D3(BJ)": -91.2, "PBE0-D3(BJ)": -88.5, "r²SCAN-D4": -92.5}, {"member": "HfF4 + SiH2Cl2 → HfHF3 + SiHCl2F", "ωB97M-V": 67.0, "PW6B95-D3(BJ)": 71.2, "PBE0-D3(BJ)": 73.5, "r²SCAN-D4": 74.2}, {"member": "InF3 + SiH2Cl2 → InHF2 + SiHCl2F", "note": "Its own record has doubts.", "ωB97M-V": -131.5, "PW6B95-D3(BJ)": -128.5, "PBE0-D3(BJ)": -126.5, "r²SCAN-D4": -129.9}, {"member": "IrF6 + SiH2Cl2 → IrHF5 + SiHCl2F (IrF6 as a quartet) (IrHF5 as a quartet)", "note": "Its own record has doubts.", "ωB97M-V": -161.2, "PW6B95-D3(BJ)": -154.2, "PBE0-D3(BJ)": -149.7, "r²SCAN-D4": -140.2}, {"member": "MoF5 + SiH2Cl2 → MoHF4 + SiHCl2F", "ωB97M-V": -59.7, "PW6B95-D3(BJ)": -54.0, "PBE0-D3(BJ)": -49.8, "r²SCAN-D4": -43.4}, {"member": "MoF6 + SiH2Cl2 → MoHF5 + SiHCl2F", "ωB97M-V": -33.4, "PW6B95-D3(BJ)": -28.7, "PBE0-D3(BJ)": -23.3, "r²SCAN-D4": -5.9}, {"member": "MoO2F2 + SiH2Cl2 → MoH(O)2F + SiHCl2F", "ωB97M-V": -23.8, "PW6B95-D3(BJ)": -17.4, "PBE0-D3(BJ)": -13.0, "r²SCAN-D4": -6.9}, {"member": "MoOF4 + SiH2Cl2 → MoH(O)F3 + SiHCl2F", "ωB97M-V": -37.3, "PW6B95-D3(BJ)": -31.7, "PBE0-D3(BJ)": -27.6, "r²SCAN-D4": -16.8}, {"member": "NbF5 + SiH2Cl2 → NbHF4 + SiHCl2F", "ωB97M-V": 13.6, "PW6B95-D3(BJ)": 16.5, "PBE0-D3(BJ)": 20.2, "r²SCAN-D4": 26.2}, {"member": "PtF6 + SiH2Cl2 → PtHF5 + SiHCl2F (PtF6 as a triplet) (PtHF5 as a triplet)", "note": "Its own record has doubts.", "ωB97M-V": -255.4, "PW6B95-D3(BJ)": -244.2, "PBE0-D3(BJ)": -237.1, "r²SCAN-D4": -219.6}, {"member": "ReF6 + SiH2Cl2 → ReHF5 + SiHCl2F", "note": "Its own record has doubts.", "ωB97M-V": -62.2, "PW6B95-D3(BJ)": -57.0, "PBE0-D3(BJ)": -53.0, "r²SCAN-D4": -42.4}, {"member": "RhF6 + SiH2Cl2 → RhHF5 + SiHCl2F (RhF6 as a quartet) (RhHF5 as a quartet)", "note": "Its own record has doubts.", "ωB97M-V": -218.3, "PW6B95-D3(BJ)": -203.0, "PBE0-D3(BJ)": -194.2, "r²SCAN-D4": -164.9}, {"member": "RuF5 + SiH2Cl2 → RuHF4 + SiHCl2F (RuF5 as a quartet) (RuHF4 as a quartet)", "note": "Its own record has doubts.", "ωB97M-V": -238.9, "PW6B95-D3(BJ)": -228.9, "PBE0-D3(BJ)": -223.7, "r²SCAN-D4": -207.4}, {"member": "RuOF4 + SiH2Cl2 → RuH(O)F3 + SiHCl2F", "note": "Its own record has doubts.", "ωB97M-V": -186.5, "PW6B95-D3(BJ)": -177.7, "PBE0-D3(BJ)": -173.3, "r²SCAN-D4": -157.9}, {"member": "SiF4 + SiH2Cl2 → SiHF3 + SiHCl2F", "ωB97M-V": -2.0, "PW6B95-D3(BJ)": -0.9, "PBE0-D3(BJ)": 0.5, "r²SCAN-D4": 0.4}, {"member": "TaF5 + SiH2Cl2 → TaHF4 + SiHCl2F", "ωB97M-V": 24.9, "PW6B95-D3(BJ)": 27.3, "PBE0-D3(BJ)": 29.9, "r²SCAN-D4": 33.7}, {"member": "TiF4 + SiH2Cl2 → TiHF3 + SiHCl2F", "ωB97M-V": 45.2, "PW6B95-D3(BJ)": 52.5, "PBE0-D3(BJ)": 58.3, "r²SCAN-D4": 64.1}, {"member": "WF6 + SiH2Cl2 → WHF5 + SiHCl2F", "ωB97M-V": 24.6, "PW6B95-D3(BJ)": 28.0, "PBE0-D3(BJ)": 31.5, "r²SCAN-D4": 39.4}, {"member": "WOF4 + SiH2Cl2 → WH(O)F3 + SiHCl2F", "ωB97M-V": -14.2, "PW6B95-D3(BJ)": -9.9, "PBE0-D3(BJ)": -7.2, "r²SCAN-D4": -0.7}, {"member": "ZrF4 + SiH2Cl2 → ZrHF3 + SiHCl2F", "ωB97M-V": 72.7, "PW6B95-D3(BJ)": 77.0, "PBE0-D3(BJ)": 79.7, "r²SCAN-D4": 80.1}], "agreement": {"margin": 4.0, "all methods": {"on_each_member's_sign": {"agree": 19, "disagree": 0, "too_close_to_tell": 2}, "on_each_pair's_order": {"agree": 204, "disagree": 0, "too_close_to_tell": 6}}, "PW6B95-D3(BJ) against ωB97M-V": {"on_each_member's_sign": {"agree": 20, "disagree": 0, "too_close_to_tell": 1}, "on_each_pair's_order": {"agree": 206, "disagree": 0, "too_close_to_tell": 4}, "mean_difference": 5.69, "mean_absolute_difference_as_percent_of_the_mean_size": 6.7, "mean_absolute_difference_in_changes_between_members_as_percent_of_their_mean_size": 3.1}, "PBE0-D3(BJ) against ωB97M-V": {"on_each_member's_sign": {"agree": 20, "disagree": 0, "too_close_to_tell": 1}, "on_each_pair's_order": {"agree": 206, "disagree": 0, "too_close_to_tell": 4}, "mean_difference": 9.63, "mean_absolute_difference_as_percent_of_the_mean_size": 11.3, "mean_absolute_difference_in_changes_between_members_as_percent_of_their_mean_size": 4.8}, "r²SCAN-D4 against ωB97M-V": {"on_each_member's_sign": {"agree": 19, "disagree": 0, "too_close_to_tell": 2}, "on_each_pair's_order": {"agree": 204, "disagree": 0, "too_close_to_tell": 6}, "mean_difference": 17.4, "mean_absolute_difference_as_percent_of_the_mean_size": 20.4, "mean_absolute_difference_in_changes_between_members_as_percent_of_their_mean_size": 12.3}}}, {"quantity": "the enthalpy of the fastest path's highest saddle over the free reactants at 298 K, in kJ/mol", "methods_and_checks": ["Single points in def2-TZVPD in PySCF, on ωB97X-D3(BJ) structures (or in a few cases ωB97X-V's) that the learned potential OrbMol-v2 proposed, with harmonic thermal terms. Each is one reaction of free molecules in the gas, which was listed by rule, and the pair may react faster in another way. Against measurements on small molecules, ωB97M-V missed three of our five marks. Its reaction enthalpies are off by 7 kJ/mol on average (8%) in 27 cases with no transition metal, which passed, and by 20 (24%) in 14 with one, which missed. Its 16 rates of abstraction are off threefold on average, which passed. Its 12 other rates are off twentyfold, and their changes between like cases by 106%, which missed. The worst are its only two of transition metals: Ti(NMe2)4 with NH3 is ten million times too slow, for no known reason, and Fe(CO)4 with H2, which changes spin, 20,000 times too fast. Its 20 activation energies are off by 7 kJ/mol (42%), which missed. In that order CCSD(T), which lacks that Ti case, is off by 6%, 16%, elevenfold, eightfold and 21%. Four more cases have no calculated rate. Nearly all the rates are of silanes and germanes, and none is of Mo, W, Ru, Rh or Ir, nor of an exchange between centres, a silylation, an addition to an oxo or a transfer of O."], "members": [{"member": "AlF3 + SiH2Cl2 → AlHF2 + SiHCl2F", "ωB97M-V": 28.8, "PW6B95-D3(BJ)": 23.4, "PBE0-D3(BJ)": 23.3, "r²SCAN-D4": 19.8}, {"member": "GaF3 + SiH2Cl2 → GaHF2 + SiHCl2F", "ωB97M-V": 3.5, "PW6B95-D3(BJ)": 0.3, "PBE0-D3(BJ)": 0.6, "r²SCAN-D4": -6.3}, {"member": "HfF4 + SiH2Cl2 → HfHF3 + SiHCl2F", "ωB97M-V": 61.8, "PW6B95-D3(BJ)": 57.6, "PBE0-D3(BJ)": 65.6, "r²SCAN-D4": 61.3}, {"member": "InF3 + SiH2Cl2 → InHF2 + SiHCl2F", "note": "Its own record has doubts.", "ωB97M-V": -12.1, "PW6B95-D3(BJ)": -14.7, "PBE0-D3(BJ)": -13.0, "r²SCAN-D4": -17.4}, {"member": "MoF5 + SiH2Cl2 → MoHF4 + SiHCl2F", "ωB97M-V": 34.2, "PW6B95-D3(BJ)": 29.1, "PBE0-D3(BJ)": 32.4, "r²SCAN-D4": 27.2}, {"member": "MoF6 + SiH2Cl2 → MoHF5 + SiHCl2F", "ωB97M-V": 83.5, "PW6B95-D3(BJ)": 72.9, "PBE0-D3(BJ)": 79.5, "r²SCAN-D4": 75.9}, {"member": "MoO2F2 + SiH2Cl2 → MoH(O)2F + SiHCl2F", "ωB97M-V": 64.8, "PW6B95-D3(BJ)": 56.9, "PBE0-D3(BJ)": 63.0, "r²SCAN-D4": 62.3}, {"member": "MoOF4 + SiH2Cl2 → MoH(O)F3 + SiHCl2F", "ωB97M-V": 71.6, "PW6B95-D3(BJ)": 65.3, "PBE0-D3(BJ)": 70.0, "r²SCAN-D4": 69.2}, {"member": "NbF5 + SiH2Cl2 → NbHF4 + SiHCl2F", "ωB97M-V": 60.9, "PW6B95-D3(BJ)": 55.7, "PBE0-D3(BJ)": 59.2, "r²SCAN-D4": 55.8}, {"member": "ReF6 + SiH2Cl2 → ReHF5 + SiHCl2F", "note": "Its own record has doubts.", "ωB97M-V": 78.8, "PW6B95-D3(BJ)": 69.8, "PBE0-D3(BJ)": 74.4, "r²SCAN-D4": 70.3}, {"member": "RuF5 + SiH2Cl2 → RuHF4 + SiHCl2F (RuF5 as a quartet) (RuHF4 as a quartet)", "note": "Its own record has doubts.", "ωB97M-V": -50.7, "PW6B95-D3(BJ)": -53.6, "PBE0-D3(BJ)": -51.9, "r²SCAN-D4": -57.9}, {"member": "RuOF4 + SiH2Cl2 → RuH(O)F3 + SiHCl2F", "note": "Its own record has doubts.", "ωB97M-V": 48.7, "PW6B95-D3(BJ)": 40.8, "PBE0-D3(BJ)": 45.5, "r²SCAN-D4": 36.0}, {"member": "SiF4 + SiH2Cl2 → SiHF3 + SiHCl2F", "ωB97M-V": 167.7, "PW6B95-D3(BJ)": 161.0, "PBE0-D3(BJ)": 162.1, "r²SCAN-D4": 159.8}, {"member": "TaF5 + SiH2Cl2 → TaHF4 + SiHCl2F", "ωB97M-V": 58.9, "PW6B95-D3(BJ)": 55.7, "PBE0-D3(BJ)": 59.4, "r²SCAN-D4": 56.2}, {"member": "TiF4 + SiH2Cl2 → TiHF3 + SiHCl2F", "ωB97M-V": 92.1, "PW6B95-D3(BJ)": 82.1, "PBE0-D3(BJ)": 90.2, "r²SCAN-D4": 84.0}, {"member": "WF6 + SiH2Cl2 → WHF5 + SiHCl2F", "ωB97M-V": 103.8, "PW6B95-D3(BJ)": 93.9, "PBE0-D3(BJ)": 98.9, "r²SCAN-D4": 94.7}, {"member": "WOF4 + SiH2Cl2 → WH(O)F3 + SiHCl2F", "ωB97M-V": 71.5, "PW6B95-D3(BJ)": 66.6, "PBE0-D3(BJ)": 71.0, "r²SCAN-D4": 70.2}, {"member": "ZrF4 + SiH2Cl2 → ZrHF3 + SiHCl2F", "ωB97M-V": 65.8, "PW6B95-D3(BJ)": 61.2, "PBE0-D3(BJ)": 68.8, "r²SCAN-D4": 63.2}], "agreement": {"margin": 4.0, "all methods": {"on_each_member's_sign": {"agree": 17, "disagree": 0, "too_close_to_tell": 1}, "on_each_pair's_order": {"agree": 139, "disagree": 0, "too_close_to_tell": 14}}, "PW6B95-D3(BJ) against ωB97M-V": {"on_each_member's_sign": {"agree": 17, "disagree": 0, "too_close_to_tell": 1}, "on_each_pair's_order": {"agree": 142, "disagree": 0, "too_close_to_tell": 11}, "mean_difference": -6.09, "mean_absolute_difference_as_percent_of_the_mean_size": 9.5, "mean_absolute_difference_in_changes_between_members_as_percent_of_their_mean_size": 5.9}, "PBE0-D3(BJ) against ωB97M-V": {"on_each_member's_sign": {"agree": 17, "disagree": 0, "too_close_to_tell": 1}, "on_each_pair's_order": {"agree": 141, "disagree": 0, "too_close_to_tell": 12}, "mean_difference": -1.92, "mean_absolute_difference_as_percent_of_the_mean_size": 4.2, "mean_absolute_difference_in_changes_between_members_as_percent_of_their_mean_size": 5.7}, "r²SCAN-D4 against ωB97M-V": {"on_each_member's_sign": {"agree": 17, "disagree": 0, "too_close_to_tell": 1}, "on_each_pair's_order": {"agree": 143, "disagree": 0, "too_close_to_tell": 10}, "mean_difference": -6.07, "mean_absolute_difference_as_percent_of_the_mean_size": 9.4, "mean_absolute_difference_in_changes_between_members_as_percent_of_their_mean_size": 7.7}}}]}